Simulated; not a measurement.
{"subject": "Segregation of Ni to the Σ7 (0001) twist boundary of Ru (hcp)", "series": ["Guests at the Σ7 (0001) twist boundary of Ru (hcp), in which the guest changes", "Ni at the grain boundaries of Ru (hcp), in which the boundary changes", "Ni at the Σ7 (0001) twist boundary of hcp metals, in which the host changes"], "method": "Plane-wave PAW r²SCAN, at a cutoff of 480 eV, with no spin–orbit coupling, zero-point energy or entropy. The periodic cell has 252 sites and one guest for every 1.33 nm² of the boundary, 12.4 Å from its images. Its size is fixed, and its second boundary, whose atoms are held, is 12.9 Å away. The learned potential PET-MAD proposed forms at the boundary from 21 starts. r²SCAN relaxed 6 of those forms, mostly the likeliest to be lowest. The perfect crystal, in a cell of 96 sites, was searched likewise. The starts had the guest both on sites and in holes, and an atom that it replaces goes to the perfect crystal. A guest beside a vacancy wasn't tried, and a large one may lie lower there. Relaxations ran to 0.015 eV/Å, looser than the program's default, on 4 k-points with a Gaussian smearing of 0.25 eV. Each energy is a single point on 20 k-points, at a smearing of 0.15 eV, with a search for lower electronic states, extrapolated to no smearing. In those the program solves a few k-points and interpolates to the rest, which isn't its default, and the search's trials take a coarser mesh. The other cells' meshes are about as dense. The other methods are such single points on r²SCAN's lowest structures, scaled to their own volume of Ru: PBEsol (360 eV, lengths × 0.9954) and RPBE (360 eV, lengths × 1.0116). Neighbours are an element's atoms up to 1.25 times as far as its nearest. A segregation energy is a form's energy less that of the guest's lowest form in the perfect crystal, so a negative one means that the boundary binds it. Whether the guest would dissolve or precipitate isn't tested.", "known_errors": "In our tests on 14 cases in metals, twice the area moved the lowest segregation energy by 0.04 eV on average (6% of the mean size, and at most 0.20 eV), and the change in the work of separation by 0.05 eV on average (5% of the mean size, and at most 0.39 eV). Harder searches on other potentials found a form over 0.05 eV lower, in the bulk or at the boundary, in none of 40 random cases, and on the faces in 1 of 40.", "lab_check": "This sort missed its lab check, of segregation energies in metals. Differences between guests' enthalpies in one metal were off by 0.43 eV, or 139% of their measured size. The median of three of our higher-energy boundaries stood for a polycrystal. Ours is the lowest site's energy at 0 K, while a measurement is made hot, and averages over many sites.", "clean_boundary": {"method": "r²SCAN", "crystal": "hcp", "sigma": 7, "disorientation_deg": 21.79, "energy_J_m2": 1.159, "excess_volume_A": 0.14, "work_of_separation_J_m2": 4.52, "roomiest_hole_radius_A": 1.98, "roomiest_hole_radius_in_the_bulk_A": 1.89, "repeat_in_coincidence_cells": 1, "found_by": "A search of 5,149 trials on interatomic potentials, ranked by the learned PET-MAD, varied the grains' slide, the boundary's number of atoms and its repeat, at the crystal's composition. r²SCAN relaxed the lowest candidates, and this is the lowest of those that ended soundly, or the simplest that ties with it. Another form lies within 3% of its energy."}, "in_the_perfect_crystal": [{"form": "in place of Ru", "r²SCAN": {"site_without_the_guest": {"neighbours": "12 Ru at a mean 2.67 Å", "Voronoi_volume_A3": 13.5}, "guest_to_neighbours_A": {"Ru": [2.63, 2.63, 2.63, 2.63, 2.63, 2.63, 2.69, 2.69, 2.69, 2.69, 2.69, 2.7]}, "guest_Voronoi_volume_A3": 13.3, "largest_move_of_the_host_A": 0.02, "guest_Bader_charge_e": 0.01}}], "at_the_boundary": [{"form": "in place of Ru, 1.2 Å from the plane (the roomiest site)", "such_places_per_nm2": 13.54, "r²SCAN": {"site_without_the_guest": {"neighbours": "10 Ru at a mean 2.65 Å", "Voronoi_volume_A3": 14.1}, "guest_to_neighbours_A": {"Ru": [2.46, 2.54, 2.56, 2.58, 2.66, 2.69, 2.7, 2.7, 2.72, 2.75]}, "guest_Voronoi_volume_A3": 13.9, "largest_move_of_the_host_A": 0.06, "guest_Bader_charge_e": 0.0, "segregation_energy_eV": -0.38}}, {"form": "in place of Ru, 1.2 Å from the plane", "such_places_per_nm2": 13.54, "r²SCAN": {"site_without_the_guest": {"neighbours": "12 Ru at a mean 2.71 Å", "Voronoi_volume_A3": 14.0}, "guest_to_neighbours_A": {"Ru": [2.58, 2.6, 2.62, 2.62, 2.62, 2.67, 2.67, 2.73, 2.73, 2.74, 2.75, 3.1]}, "guest_Voronoi_volume_A3": 13.8, "largest_move_of_the_host_A": 0.04, "guest_Bader_charge_e": 0.01, "segregation_energy_eV": -0.31}}, {"form": "in place of Ru, 1.1 Å from the plane", "such_places_per_nm2": 4.51, "r²SCAN": {"site_without_the_guest": {"neighbours": "12 Ru at a mean 2.69 Å", "Voronoi_volume_A3": 13.8}, "guest_to_neighbours_A": {"Ru": [2.65, 2.65, 2.65, 2.65, 2.65, 2.65, 2.71, 2.71, 2.71, 2.72, 2.72, 2.72]}, "guest_Voronoi_volume_A3": 13.6, "largest_move_of_the_host_A": 0.03, "guest_Bader_charge_e": 0.0, "segregation_energy_eV": -0.25}}, {"form": "in place of Ru, 3.3 Å from the plane (the tightest site)", "such_places_per_nm2": 4.51, "r²SCAN": {"site_without_the_guest": {"neighbours": "12 Ru at a mean 2.66 Å", "Voronoi_volume_A3": 13.3}, "guest_to_neighbours_A": {"Ru": [2.59, 2.59, 2.59, 2.64, 2.64, 2.64, 2.67, 2.68, 2.68, 2.69, 2.69, 2.69]}, "guest_Voronoi_volume_A3": 13.1, "largest_move_of_the_host_A": 0.03, "guest_Bader_charge_e": 0.02, "segregation_energy_eV": -0.14}}, {"form": "in place of Ru, 3.3 Å from the plane", "such_places_per_nm2": 13.54, "r²SCAN": {"site_without_the_guest": {"neighbours": "12 Ru at a mean 2.66 Å", "Voronoi_volume_A3": 13.4}, "guest_to_neighbours_A": {"Ru": [2.56, 2.6, 2.61, 2.62, 2.65, 2.67, 2.68, 2.68, 2.68, 2.69, 2.69, 2.73]}, "guest_Voronoi_volume_A3": 13.2, "largest_move_of_the_host_A": 0.07, "guest_Bader_charge_e": 0.03, "segregation_energy_eV": 0.03}}, {"form": "in place of Ru, 3.2 Å from the plane", "such_places_per_nm2": 13.54, "r²SCAN": {"site_without_the_guest": {"neighbours": "12 Ru at a mean 2.67 Å", "Voronoi_volume_A3": 13.4}, "guest_to_neighbours_A": {"Ru": [2.56, 2.6, 2.61, 2.61, 2.62, 2.65, 2.66, 2.67, 2.69, 2.69, 2.71, 2.74]}, "guest_Voronoi_volume_A3": 13.1, "largest_move_of_the_host_A": 0.07, "guest_Bader_charge_e": 0.02, "segregation_energy_eV": 0.03}}], "lowest_form": {"segregation_energy_eV": {"r²SCAN": -0.38, "PBEsol": -0.39, "RPBE": -0.36}, "agreement": "The methods agree on the sign. In r²SCAN, PBEsol and RPBE the boundary binds the guest. They span 0.03 eV, or 8% of the largest."}, "cohesion": {"method": "The cell is parted at the weakest cut that was found for the clean boundary (others may be as weak) by 13 Å of vacuum, with a dipole correction, and relaxed. The change in the work of separation is the guest's energy on the faces less that in its lowest form at the boundary (Rice and Wang's measure), so a positive one strengthens it and a negative one embrittles it. This is ideal brittle parting, with no plasticity, and it matters only as far as the guest gathers there. r²SCAN relaxed 2 of the potential's forms on the faces.", "lab_check": "This sort passed its lab check, of the sign of a guest's effect on cohesion in metals. Most of those measurements are loose, and the size of the change is unchecked.", "with_the_guest_in_its_lowest_form_on_or_just_under_either_face": {"form": "in place of Ru, in the outermost plane of a face", "r²SCAN": {"site_without_the_guest": {"neighbours": "9 Ru at a mean 2.66 Å"}, "guest_to_neighbours_A": {"Ru": [2.55, 2.55, 2.55, 2.7, 2.7, 2.7, 2.7, 2.7, 2.7]}, "largest_move_of_the_host_A": 0.04, "guest_Bader_charge_e": -0.02, "change_in_work_function_eV": -0.02, "segregation_energy_eV": -0.39}, "change_in_work_of_separation_eV_per_guest": {"r²SCAN": -0.01, "PBEsol": -0.03, "RPBE": -0.05}, "at_this_coverage": {"r²SCAN": {"J_m2": 0.0, "percent_of_the_clean_work": 0.0}}, "agreement": "In r²SCAN, PBEsol and RPBE the value is within 0.05 eV of zero."}, "with_the_guest_left_where_that_cut_finds_it": "the same form"}, "structure": {"about": "The lowest form at the boundary, relaxed in r²SCAN, in Å, from the guest outwards. The boundary is normal to z.", "cell": [[12.392, 0.0, 0.0], [-6.196, 10.732, 0.0], [0.0, 0.0, 25.844]], "atoms": "Ni 0.00 0.00 0.00; Ru 0.64 -0.01 2.37; Ru -1.15 1.03 -2.02; Ru -0.26 -1.52 -2.04; Ru 1.49 0.50 -2.05; Ru -2.60 0.53 0.08; Ru -1.74 -2.04 0.14; Ru 2.65 -0.50 0.06; Ru 1.84 1.98 0.04; Ru 0.93 -2.56 0.08; Ru -0.83 2.62 0.05; Ru -2.04 -0.50 2.38; Ru -1.22 1.99 2.41; Ru -0.30 -2.57 2.37; Ru -2.90 -1.01 -2.02; Ru 0.64 3.07 -2.03; Ru 2.39 -2.04 -2.08; Ru 1.46 2.63 2.40; Ru 2.38 -2.04 2.31; Ru 3.25 0.53 2.37; Ru 0.02 0.01 -4.16; Ru -2.03 -3.56 -2.03; Ru -0.86 0.50 4.47; Ru -3.80 1.54 -2.07; Ru -2.04 3.59 -2.02; Ru -0.82 -4.52 0.04; Ru 0.64 -4.08 -2.03; Ru -4.34 -1.58 0.04; Ru 4.16 0.02 -2.03; Ru 3.29 2.56 -2.03; Ru -3.53 3.07 0.07; Ru 0.92 4.59 0.07; Ru 3.59 -3.03 0.07; Ru 4.45 1.55 0.14; Ru -3.82 1.54 2.32; Ru 0.90 -1.53 4.46; Ru -2.95 -3.04 2.39; Ru 1.78 1.04 4.45; Ru -1.74 -2.04 -4.14; Ru -2.62 0.52 -4.15; Ru 0.91 -2.55 -4.16; Ru -0.86 2.56 -4.16; Ru 2.69 -0.50 -4.16; Ru 1.80 2.04 -4.17; Ru -0.29 4.59 2.38; Ru -1.76 -2.04 4.52; Ru -5.25 1.01 0.08; Ru 1.46 -4.53 2.42; Ru -3.50 -4.07 0.07; Ru -1.73 5.10 0.13; Ru -4.74 -0.95 2.41; Ru -0.01 3.07 4.48; Ru 5.35 -0.94 0.04; Ru 3.57 4.10 0.07; Ru 1.85 -5.13 0.04; Ru -2.95 4.11 2.38; Ru 4.16 3.07 2.38; Ru -3.52 0.01 4.48; Ru 4.98 -1.58 2.41; Ru 3.55 -1.01 4.48; Ru -2.65 2.57 4.48; Ru -1.22 -5.16 2.41; Ru -5.55 -0.51 -2.03; Ru 5.04 -2.53 -2.03; Ru 3.29 -4.59 -2.03; Ru 2.39 5.12 -2.07; Ru -0.01 -4.08 4.48; Ru 2.37 5.12 2.31; Ru -4.39 -1.53 -4.16; Ru -3.51 3.07 -4.15; Ru -0.85 -4.59 -4.16; Ru 0.92 4.61 -4.15; Ru 4.46 1.54 -4.13; Ru 3.57 -3.06 -4.15; Ru 4.16 -4.09 2.38; Ru 2.68 -3.56 4.48; Ru 2.68 3.59 4.48; Ru -1.16 1.04 -6.30; Ru 1.50 0.51 -6.31; Ru -0.27 -1.53 -6.32; Ru 4.44 1.54 4.52; Ru -4.70 4.08 -2.02; Ru 0.61 0.00 6.61; Ru -4.40 -2.53 4.48; Ru -5.28 1.03 -4.15; Ru -3.51 -4.08 -4.15; Ru -1.74 5.11 -4.14; Ru 1.80 -5.11 -4.16; Ru 3.57 4.09 -4.15; Ru 5.34 -1.01 -4.16; Ru -2.05 -0.51 6.60; Ru -2.65 -4.59 4.48; Ru -6.49 1.01 2.38; Ru -5.52 3.57 2.42; Ru -1.17 2.04 6.61; Ru -2.92 -1.02 -6.30; Ru 0.62 3.07 -6.30; Ru -1.76 5.12 4.52; Ru 2.39 -2.04 -6.33; Ru -6.46 2.04 -2.03; Ru -0.28 -2.55 6.60; Ru 6.16 -3.58 0.04; Ru -6.23 3.57 0.04; Ru -5.30 2.04 4.48; Ru 1.49 2.56 6.61; Ru 2.37 -2.04 6.58; Ru 3.26 0.52 6.60; Ru -2.04 -3.57 -6.31; Ru 0.63 -4.08 -6.30; Ru -2.04 3.58 -6.31; Ru -3.81 1.54 -6.33; Ru 3.28 2.56 -6.31; Ru 4.16 0.01 -6.31; Ru 5.33 -3.08 4.48; Ru 6.19 -0.51 4.48; Ru -3.82 1.54 6.59; Ru -4.40 4.62 4.48; Ru -2.93 -3.06 6.61; Ru -0.28 4.61 6.61; Ru 5.93 -5.11 -2.03; Ru 6.86 -3.59 2.41; Ru -4.71 -1.01 6.62; Ru 1.49 -4.59 6.62; Ru -6.17 3.58 -4.16; Ru 6.22 -3.57 -4.17; Ru -2.93 4.09 6.61; Ru 4.14 3.07 6.60; Ru -5.57 -0.50 -6.30; Ru 0.01 0.01 -8.44; Ru -1.17 -5.11 6.62; Ru 5.03 -1.53 6.62; Ru 5.04 -2.54 -6.30; Ru 3.28 -4.59 -6.31; Ru 2.39 5.12 -6.33; Ru 7.70 -3.08 -2.03; Ru 2.38 5.11 6.59; Ru 4.14 -4.09 6.61; Ru -0.86 0.51 8.75; Ru -1.75 -2.04 -8.40; Ru -2.64 0.51 -8.44; Ru -4.70 4.09 -6.30; Ru 0.91 -2.54 -8.44; Ru -0.85 2.58 -8.44; Ru 1.81 2.03 -8.44; Ru 2.69 -0.51 -8.44; Ru -7.36 4.62 -2.03; Ru 0.90 -1.53 8.76; Ru 1.79 1.03 8.75; Ru -1.75 -2.04 8.78; Ru -6.46 2.05 -6.31; Ru 0.01 3.07 8.75; Ru -7.06 4.08 4.48; Ru -6.48 1.03 6.61; Ru -5.58 3.58 6.62; Ru -3.52 0.01 8.77; Ru -2.64 2.56 8.77; Ru 3.56 -1.02 8.76; Ru 4.45 1.54 -8.40; Ru -4.39 -1.54 -8.44; Ru -0.85 -4.58 -8.44; Ru -3.51 3.07 -8.44; Ru 3.56 -3.06 -8.44; Ru 0.01 -4.08 8.75; Ru 0.91 4.61 -8.44; Ru 7.10 -5.12 4.48; Ru 2.67 -3.57 8.76; Ru 2.67 3.58 8.76; Ru 4.44 1.54 8.78; Ru -1.75 5.12 -8.40; Ru -5.28 1.04 -8.44; Ru -3.51 -4.09 -8.44; Ru 3.56 4.09 -8.44; Ru 1.81 -5.12 -8.44; Ru 5.35 -1.00 -8.44; Ru 5.93 -5.11 -6.31; Ru -4.40 -2.54 8.75; Ru 6.81 -3.57 6.62; Ru -2.64 -4.59 8.77; Ru -1.75 5.12 8.78; Ru 7.70 -3.07 -6.30; Ru -5.29 2.05 8.77; Ru 1.48 0.45 -10.51; Ru -1.20 1.08 -10.51; Ru -0.28 -1.51 -10.54; Ru 5.33 -3.07 8.75; Ru -7.35 4.61 -6.30; Ru 6.21 -0.51 8.75; Ru -4.40 4.61 8.75; Ru 0.63 0.00 10.89; Ru 0.68 3.09 -10.51; Ru -2.94 -1.03 -10.54; Ru 2.38 -2.04 -10.60; Ru -6.19 3.58 -8.44; Ru 6.20 -3.57 -8.44; Ru -2.05 -0.51 10.89; Ru -1.17 2.03 10.89; Ru -0.28 -2.54 10.89; Ru 1.49 2.58 10.89; Ru 2.38 -2.04 10.85; Ru 0.68 -4.07 -10.51; Ru -2.02 -3.57 -10.54; Ru -2.03 3.58 -10.54; Ru 3.26 2.55 -10.54; Ru 4.17 0.01 -10.54; Ru -3.81 1.54 -10.60; Ru 3.27 0.51 10.89; Ru -3.82 1.54 10.85; Ru -2.92 -3.07 10.89; Ru -0.28 4.61 10.89; Ru -5.51 -0.49 -10.51; Ru 4.99 -2.50 -10.51; Ru 1.49 -4.58 10.89; Ru -4.71 -1.00 10.89; Ru 3.26 -4.61 -10.54; Ru -7.06 4.09 8.75; Ru -2.92 4.09 10.89; Ru 2.38 5.12 -10.60; Ru 4.14 3.07 10.89; Ru -1.17 -5.12 10.89; Ru 5.02 -1.54 10.89; Ru -4.72 4.03 -10.51; Ru 2.38 5.12 10.85; Ru 4.14 -4.09 10.89; Ru 7.10 -5.11 8.77; Ru -6.48 2.06 -10.54; Ru -6.47 1.04 10.89; Ru -5.57 3.58 10.89; Ru -0.84 0.45 -12.88; Ru 0.92 -1.51 -12.85; Ru 1.84 1.08 -12.88; Ru -1.75 -2.04 -12.79; Ru 5.91 -5.09 -10.54; Ru -0.05 3.09 -12.88; Ru -3.53 0.01 -12.85; Ru 6.83 -3.57 10.89; Ru -2.62 2.55 -12.85; Ru 3.57 -1.03 -12.85; Ru 7.67 -3.13 -10.51; Ru -0.05 -4.07 -12.88; Ru 2.66 -3.57 -12.85; Ru 2.66 3.58 -12.85; Ru 4.45 1.54 -12.79; Ru -7.40 4.66 -10.51; Ru -4.36 -2.50 -12.88; Ru -1.75 5.12 -12.79; Ru -2.62 -4.61 -12.85; Ru -5.28 2.06 -12.85; Ru 6.15 -0.49 -12.88; Ru 5.36 -3.13 -12.88; Ru -4.36 4.66 -12.88; Ru -7.04 4.03 -12.88; Ru 7.11 -5.09 -12.85"}, "run_times": ["relaxations with the learned potential PET-MAD, which propose the guest's sites, 3 runs (96 to 252 atoms): 163 to 218 s each on 16 vCPUs (AMD EPYC, Intel Xeon).", "r²SCAN relaxation, 3 runs (96 to 97 atoms): 82 to 1,043 s each on 8 vCPUs (AMD EPYC).", "r²SCAN single point, with a search for lower electronic states, in the DFT code (96 atoms): 746 s on 8 vCPUs (AMD EPYC).", "r²SCAN single point, with a search for lower electronic states, in the DFT code, 9 runs (96 to 252 atoms): 28 to 167 s each on one H100.", "PBEsol stresses of the perfect crystal, for its lattice, in the DFT code (2 atoms): 13 s on 16 vCPUs (AMD EPYC).", "PBEsol single point, with a search for lower electronic states, in the DFT code, 2 runs (96 atoms): 368 to 406 s each on 8 vCPUs (AMD EPYC).", "RPBE stresses of the perfect crystal, for its lattice, in the DFT code (2 atoms): 13 s on 16 vCPUs (AMD EPYC).", "RPBE single point, with a search for lower electronic states, in the DFT code, 2 runs (96 atoms): 480 to 486 s each on 8 vCPUs (AMD EPYC).", "r²SCAN relaxation (252 atoms): 515 s on 16 vCPUs (AMD EPYC).", "r²SCAN relaxation, 9 runs (252 atoms): 372 to 1,455 s each on 32 vCPUs (AMD EPYC, AMD EPYC 9755, Intel Xeon).", "r²SCAN relaxation, 2 runs (252 atoms): 16 to 35 s each on one H100.", "r²SCAN single point, with a search for lower electronic states, in the DFT code (252 atoms): 1,834 s on 32 vCPUs (AMD EPYC).", "PBEsol single point, with a search for lower electronic states, in the DFT code (252 atoms): 680 s on 32 vCPUs (AMD EPYC).", "PBEsol single point, with a search for lower electronic states, in the DFT code, 3 runs (252 atoms): 50 to 68 s each on one H100.", "RPBE single point, with a search for lower electronic states, in the DFT code (252 atoms): 960 s on 32 vCPUs (AMD EPYC).", "RPBE single point, with a search for lower electronic states, in the DFT code, 3 runs (252 atoms): 53 to 70 s each on one H100."]}